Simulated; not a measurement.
{"series": "Adsorption of the compounds M(NMe2)3 on hydroxylated α-Al₂O₃(0001), with 15.3 bridging OH per nm²", "what_changes": "the central atom M", "about": "These values are gathered from the members' own records, and the series may have further members that aren't given here. A pair of members is compared in the methods that have both. The methods disagree on it if two put it in opposite orders, each by more than any stated margin, and it's otherwise too close to tell if one is within that margin. Signs are counted likewise. A percentage is null where the mean size is within the margin. Agreement between methods doesn't show that they're right.", "quantities": [{"quantity": "adsorption energy, in eV", "methods_and_checks": ["Plane-wave PAW DFT, with one adsorbate in a periodic slab's cell. A learned potential proposed the poses, r²SCAN+rVV10 relaxed the best, and the other functionals took its lowest structure, which they relaxed again on metals and left as it was elsewhere, so another form may be lower in them. Each value is for the lowest structure found in which the adsorbate stays whole, counted from the clean slab and the free adsorbate, and is negative for binding. A member that reacted in every start, or in effect in its lowest structure, is missing. Reactions weren't searched for and no barrier was calculated, so a member with no remark on a lower product may be only metastable too. Members can also differ in their cell, as each one's coverage shows, and unlike surfaces in their slab's thickness and in how fully they're ended."], "members": [{"member": "B(NMe2)3", "note": "0.7 per nm²; no bond to the surface; its class is unchecked against measurements", "r²SCAN+rVV10": -0.76, "rev-vdW-DF2": -0.64, "RPBE-D3": -0.79, "HSE06-D3": -0.81, "ωB97M-V": -0.84}, {"member": "Al(NMe2)3", "note": "0.7 per nm²; Al bonded to the surface's O at 1.89 Å, hydrogen-bonded; counted from the monomer, though its vapour can be largely dimers; its class is unchecked against measurements", "r²SCAN+rVV10": -1.91, "rev-vdW-DF2": -1.7, "RPBE-D3": -1.81, "HSE06-D3": -2.01, "ωB97M-V": -1.87}, {"member": "P(NMe2)3", "note": "0.7 per nm²; no bond to the surface; its class is unchecked against measurements", "r²SCAN+rVV10": -0.86, "rev-vdW-DF2": -0.77, "RPBE-D3": -0.87, "HSE06-D3": -1.03, "ωB97M-V": -0.86}, {"member": "Ga(NMe2)3", "note": "0.7 per nm²; Ga bonded to the surface's O at 2.04 Å, hydrogen-bonded; counted from the monomer, though its vapour can be largely dimers; its class is unchecked against measurements", "r²SCAN+rVV10": -1.61, "rev-vdW-DF2": -1.42, "RPBE-D3": -1.55, "HSE06-D3": -1.72, "ωB97M-V": -1.59}, {"member": "As(NMe2)3", "note": "0.7 per nm²; hydrogen-bonded; its class is unchecked against measurements", "r²SCAN+rVV10": -0.85, "rev-vdW-DF2": -0.72, "RPBE-D3": -0.87, "HSE06-D3": -0.91, "ωB97M-V": -0.91}, {"member": "In(NMe2)3", "note": "0.7 per nm²; In bonded to the surface's O at 2.20 Å, hydrogen-bonded; counted from the monomer, though its vapour can be largely dimers; its class is unchecked against measurements", "r²SCAN+rVV10": -2.33, "rev-vdW-DF2": -2.11, "RPBE-D3": -2.22, "HSE06-D3": -2.48, "ωB97M-V": -2.29}, {"member": "Sb(NMe2)3", "note": "0.7 per nm²; hydrogen-bonded; its class is unchecked against measurements", "r²SCAN+rVV10": -0.86, "rev-vdW-DF2": -0.76, "RPBE-D3": -0.92, "HSE06-D3": -1.02, "ωB97M-V": -0.96}, {"member": "Bi(NMe2)3", "note": "0.7 per nm²; hydrogen-bonded; its class is unchecked against measurements", "r²SCAN+rVV10": -1.21, "rev-vdW-DF2": -1.11, "RPBE-D3": -1.25, "HSE06-D3": -1.42, "ωB97M-V": -1.24}], "agreement": {"margin": 0.05, "all methods": {"on_each_member's_sign": {"agree": 8, "disagree": 0}, "on_each_pair's_order": {"agree": 24, "disagree": 0, "too_close_to_tell": 4}}, "rev-vdW-DF2 against r²SCAN+rVV10": {"on_each_member's_sign": {"agree": 8, "disagree": 0}, "on_each_pair's_order": {"agree": 25, "disagree": 0, "too_close_to_tell": 3}, "mean_difference": 0.145, "mean_absolute_difference_as_percent_of_the_mean_size": 11.2, "mean_absolute_difference_in_changes_between_members_as_percent_of_their_mean_size": 9.2}, "RPBE-D3 against r²SCAN+rVV10": {"on_each_member's_sign": {"agree": 8, "disagree": 0}, "on_each_pair's_order": {"agree": 25, "disagree": 0, "too_close_to_tell": 3}, "mean_difference": 0.0137, "mean_absolute_difference_as_percent_of_the_mean_size": 4.1, "mean_absolute_difference_in_changes_between_members_as_percent_of_their_mean_size": 11.5}, "HSE06-D3 against r²SCAN+rVV10": {"on_each_member's_sign": {"agree": 8, "disagree": 0}, "on_each_pair's_order": {"agree": 25, "disagree": 0, "too_close_to_tell": 3}, "mean_difference": -0.126, "mean_absolute_difference_as_percent_of_the_mean_size": 9.7, "mean_absolute_difference_in_changes_between_members_as_percent_of_their_mean_size": 10.0}, "ωB97M-V against r²SCAN+rVV10": {"on_each_member's_sign": {"agree": 8, "disagree": 0}, "on_each_pair's_order": {"agree": 24, "disagree": 0, "too_close_to_tell": 4}, "mean_difference": -0.0213, "mean_absolute_difference_as_percent_of_the_mean_size": 3.6, "mean_absolute_difference_in_changes_between_members_as_percent_of_their_mean_size": 9.8}}}]}